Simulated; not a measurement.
{"series": "Single impacts of Ar at 50 eV on a free monolayer of h-BN, aimed at point 1 of an evenly scattered sequence", "what_changes": "the angle from the normal", "about": "These values are gathered from the members' own records, and the series may have further members that aren't given here. A pair of members is compared in the methods that have both. The methods disagree on it if two put it in opposite orders, each by more than any stated margin, and it's otherwise too close to tell if one is within that margin. Signs are counted likewise. A percentage is null where the mean size is within the margin. Agreement between methods doesn't show that they're right.", "quantities": [{"quantity": "the share of its energy that the projectile takes away, in %", "methods_and_checks": ["Each value is from one trajectory of a neutral atom into a slab at rest, by Born–Oppenheimer dynamics in VASP in the functional that is named. It hasn't been checked against measurements. The periodic cells are small, which can change what leaves and the damage. Such cells were tested against much larger ones with Ar, on a learned potential. Where either cell lost an atom off its top, both lost as many in about 70%. The counts of broken bonds differed by 28% of their mean. Bonds are judged by distance."], "members": [{"member": "0°", "note": "In r²SCAN: The Ar is reflected, and keeps 3.35 eV (6.7% of its energy). Knocked out through the back: N. Once relaxed, the slab's remaining atoms are within 0.5 Å of their places, and no bond between them is broken or new. Its own record lists a doubt.", "r²SCAN": 6.7}, {"member": "30°", "note": "In r²SCAN: The Ar is reflected, and keeps 1.10 eV (2.2% of its energy). Knocked out through the back: N. Once relaxed, the slab's remaining atoms are within 0.4 Å of their places, and no bond between them is broken or new. Its own record lists a doubt.", "r²SCAN": 2.2}, {"member": "75°", "note": "In r²SCAN: The Ar is reflected, and keeps 45.53 eV (91.1% of its energy). Nothing else leaves within 174 fs. No bond is left broken or new.", "r²SCAN": 91.1}]}, {"quantity": "the projectile's greatest depth beneath the host's highest atom, in Å", "methods_and_checks": ["Each value is from one trajectory of a neutral atom into a slab at rest, by Born–Oppenheimer dynamics in VASP in the functional that is named. It hasn't been checked against measurements."], "members": [{"member": "0°", "note": "Its own record lists a doubt.", "r²SCAN": 0.84}, {"member": "30°", "note": "Its own record lists a doubt.", "r²SCAN": -0.37}, {"member": "75°", "r²SCAN": -1.91}]}, {"quantity": "the greatest kinetic energy of any of the slab's atoms, in eV", "methods_and_checks": ["Each value is from one trajectory of a neutral atom into a slab at rest, by Born–Oppenheimer dynamics in VASP in the functional that is named. It hasn't been checked against measurements."], "members": [{"member": "0°", "note": "Its own record lists a doubt.", "r²SCAN": 15.82}, {"member": "30°", "note": "Its own record lists a doubt.", "r²SCAN": 20.52}, {"member": "75°", "r²SCAN": 1.31}]}, {"quantity": "the potential energy at the step with the greatest force on the projectile, in eV", "methods_and_checks": ["Single points in VASP on structures from one r²SCAN trajectory for each member, counted from the slab at rest and the projectile far away. All the methods share those structures, and what an impact leaves is partly chance, so their agreement doesn't make a jump between members a trend. No such energy has been checked against a measurement."], "members": [{"member": "0°", "note": "Its own record lists a doubt.", "r²SCAN": 21.39, "r²SCAN+rVV10": 21.24, "PBEsol": 20.22, "RPBE": 21.66}, {"member": "30°", "note": "Its own record lists a doubt.", "r²SCAN": 16.55, "r²SCAN+rVV10": 16.39, "PBEsol": 15.53, "RPBE": 16.68}, {"member": "75°", "r²SCAN": 2.91, "r²SCAN+rVV10": 2.79, "PBEsol": 2.67, "RPBE": 3.25, "HSE06": 2.98}], "agreement": {"margin": 0.2, "all methods": {"on_each_member's_sign": {"agree": 3, "disagree": 0}, "on_each_pair's_order": {"agree": 3, "disagree": 0}}, "r²SCAN+rVV10 against r²SCAN": {"on_each_member's_sign": {"agree": 3, "disagree": 0}, "on_each_pair's_order": {"agree": 3, "disagree": 0}, "mean_difference": -0.143, "mean_absolute_difference_as_percent_of_the_mean_size": 1.1, "mean_absolute_difference_in_changes_between_members_as_percent_of_their_mean_size": 0.2}, "PBEsol against r²SCAN": {"on_each_member's_sign": {"agree": 3, "disagree": 0}, "on_each_pair's_order": {"agree": 3, "disagree": 0}, "mean_difference": -0.81, "mean_absolute_difference_as_percent_of_the_mean_size": 5.9, "mean_absolute_difference_in_changes_between_members_as_percent_of_their_mean_size": 5.0}, "RPBE against r²SCAN": {"on_each_member's_sign": {"agree": 3, "disagree": 0}, "on_each_pair's_order": {"agree": 3, "disagree": 0}, "mean_difference": 0.247, "mean_absolute_difference_as_percent_of_the_mean_size": 1.8, "mean_absolute_difference_in_changes_between_members_as_percent_of_their_mean_size": 1.1}}}, {"quantity": "the lasting energy of the relaxed slab and of all that left it, in eV", "methods_and_checks": ["Single points in VASP on structures from one r²SCAN trajectory for each member, counted from the slab at rest and the projectile far away. All the methods share those structures, and what an impact leaves is partly chance, so their agreement doesn't make a jump between members a trend. No such energy has been checked against a measurement. The periodic cells are small, which can change what leaves and the damage. Such cells were tested against much larger ones with Ar, on a learned potential. Where either cell lost an atom off its top, both lost as many in about 70%. The counts of broken bonds differed by 28% of their mean. Bonds are judged by distance."], "members": [{"member": "0°", "note": "One k-point couples the damage to its periodic images, so each method's value includes +0.00 eV, by which a shifted 2×2 mesh changes r²SCAN's on the same structures. Its own record lists a doubt.", "r²SCAN": 12.75, "r²SCAN+rVV10": 12.8, "PBEsol": 13.17, "RPBE": 11.94}, {"member": "30°", "note": "One k-point couples the damage to its periodic images, so each method's value includes +0.00 eV, by which a shifted 2×2 mesh changes r²SCAN's on the same structures. Its own record lists a doubt.", "r²SCAN": 12.68, "r²SCAN+rVV10": 12.74, "PBEsol": 13.11, "RPBE": 11.95}, {"member": "75°", "note": "No bond is left broken or new."}], "agreement": {"margin": 0.3, "all methods": {"on_each_member's_sign": {"agree": 2, "disagree": 0}, "on_each_pair's_order": {"agree": 0, "disagree": 0, "too_close_to_tell": 1}}, "r²SCAN+rVV10 against r²SCAN": {"on_each_member's_sign": {"agree": 2, "disagree": 0}, "on_each_pair's_order": {"agree": 0, "disagree": 0, "too_close_to_tell": 1}, "mean_difference": 0.055, "mean_absolute_difference_as_percent_of_the_mean_size": 0.4, "mean_absolute_difference_in_changes_between_members_as_percent_of_their_mean_size": null}, "PBEsol against r²SCAN": {"on_each_member's_sign": {"agree": 2, "disagree": 0}, "on_each_pair's_order": {"agree": 0, "disagree": 0, "too_close_to_tell": 1}, "mean_difference": 0.425, "mean_absolute_difference_as_percent_of_the_mean_size": 3.3, "mean_absolute_difference_in_changes_between_members_as_percent_of_their_mean_size": null}, "RPBE against r²SCAN": {"on_each_member's_sign": {"agree": 2, "disagree": 0}, "on_each_pair's_order": {"agree": 0, "disagree": 0, "too_close_to_tell": 1}, "mean_difference": -0.77, "mean_absolute_difference_as_percent_of_the_mean_size": 6.1, "mean_absolute_difference_in_changes_between_members_as_percent_of_their_mean_size": null}}}]}